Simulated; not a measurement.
{"formula": "Ga2GeS4", "space_group": "Cccm", "property": "band gap", "method": {"name": "HSE06, without phonons or spin–orbit coupling, but for the values that name the coupling", "program": "dft", "known_error": "In our tests on 150 semiconductors to which it gave 1 to 4 eV, HSE06 missed the measured gap by 0.3 eV on average, and was up to about 1 eV too narrow in ionic ones."}, "notes": ["HSE06's band edges were sought on its k-mesh, at points where the ground state's bands lie at or near their edges, and where its own levels pointed to a narrower gap. So a place that symmetry doesn't fix is usually taken from those bands, and is only rough.", "Coordinates of k are in the reciprocal axes of the conventional cell."], "caution": "The crystal's structure or ground state is in some doubt; see the notes after the results.", "values": {"band_gap_eV": 2.78, "gap_type": "indirect", "valence_top_at": "near k = (0.17, 1, 0)", "conduction_bottom_at": "near k = (0.17, 0.83, 0.5)", "least_direct_gap_eV": 2.89, "least_direct_gap_at": "near k = (0.15, 1, 0)", "band_gap_with_spin_orbit_eV": 2.78}, "structure": {"cell": {"a": 6.009, "b": 9.912, "c": 9.918}, "sites": [["Ge", "4a", 0, 0, 0.25], ["Ga", "8l", 0.002, 0.2682, 0], ["S", "8k", 0.25, 0.25, 0.1741], ["S", "8l", 0.2237, 0.9224, 0]], "relaxed_in": "r²SCAN", "starting_structure": "a guess, made by putting other elements into a known structure and scaling its cell"}, "ground_state": {"method": "r²SCAN", "program": "dft", "energy_above_hull_meV_per_atom": 135, "band_gap_eV": 2.29, "magnetic_order": "none"}, "notes_on_the_results": {"notes": ["Spin–orbit coupling doesn't change the gap in r²SCAN on this structure, and so is taken not to change HSE06's.", "The remaining notes are on the crystal's structure and ground state.", "The crystal's relaxation moved far from the starting structure."]}, "run_times": {"this_property": ["HSE06 single point with band energies (14 atoms, 32 k-points, bands at 6 k-points): 26 s on 16 vCPUs (AMD EPYC).", "r²SCAN+SOC single point with band energies (14 atoms, 32 k-points, with a search for the band edges over many further k-points): 27 s on 16 vCPUs (AMD EPYC).", "Together these used 14 vCPU-minutes.", "Of these, the runs added for a study of the band edges with spin–orbit coupling (methods run: r²SCAN+SOC) used 7.2 vCPU-minutes.", "A calculation may also rest on runs that weren't added for it."]}}